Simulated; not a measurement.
{"material": "F-43m AlAs(100) on F-43m GaSb(110)", "family": "junctions of semiconductors and insulators", "design": {"substrate": "GaSb", "film": "AlAs", "fit": 1}, "method": "One abrupt interface between two stoichiometric slabs in vacuum, at 0 K, with the film strained to the substrate. Indices are on the axes of each space group's standard setting. Each crystal was relaxed beforehand in r²SCAN+rVV10 in VASP. The learned potential PET-MAD ranked its faces and endings, and with D3 chose the arrangement, and but for magnetic metals and some other magnets set the film's thinning and inner displacements and each slab's far face, which DFT holds as they are. r²SCAN+rVV10 in our DFT code (PAW, 480 eV, dipole correction) relaxed up to 6 Å on each side of the interface, and the same atoms of each slab alone, for up to three pairs of endings. The values are those of the pair with the highest work of separation less the cost of its two cuts, which is the potential's less what the bare slabs gain in DFT. Band edges are those of the unstrained bulk crystals in HSE06, plus any spin–orbit shift from r²SCAN in VASP, lined up by the atoms' potentials in each slab's middle, and followed to the interface along any field there.", "check_against_measurements": {"summary": "The valence offsets were compared with published measurements on 103 pairs, whatever face was measured, and the conduction offsets on 40, many of them derived from measured gaps. They were 0.91 and 0.93 eV off (root mean square). Half of the valence offsets were within 0.38 eV, but 19 missed by over 1 eV, and the worst by 3.9 eV. Sorted afterwards, those with a face that is said to be made neutral by a partly filled plane, or with a warning of a field, did no better than predicting no change, and those with a gap of over 6 eV were about 1.2 eV off. The work and the dipole are unchecked. About a fifth of the library was added after this comparison: most of its magnets, ordered alloys and semimetals, every crystal of over 24 atoms, and those with Pr, Nd or a noble gas.", "properties": {"valence offset": {"bar": "missed, with a mean error in a change of 0.92 eV, against a bar of 0.35 and 1.76 for predicting no change", "least_change_taken_as_resolved": "0.95 eV"}, "conduction offset": {"bar": "missed, with a mean error in a change of 0.70 eV, against a bar of 0.35 and 1.42 for predicting no change", "least_change_taken_as_resolved": "0.95 eV"}}}, "known_limit": "Our DFT code often warns that a k-mesh, which is shifted off Γ, lacks the crystal's symmetry. For 107 bulk crystals with that warning, the HSE06 gaps were within 0.1 eV of VASP's. Its effect on the slabs is untested.", "warnings": ["Nothing tests how far the two crystals would react in time, or whether this interface could be grown. Other faces, endings or oxygen contents can give very different values."], "caution": "Some of these results are doubtful; see the notes after them.", "substrate": {"formula": "GaSb", "space_group": "F-43m", "lattice_lengths_A": [6.11, 6.11, 6.11], "face": "(110)", "cells_in_the_ending": 1, "outer_planes_before_relaxing": "GaSb, GaSb at 2.2 Å", "on_the_relaxed_bare_face": "each element's outermost atom lies at a depth of 0.0 Å for Sb and 0.8 Å for Ga", "hse06_gap_eV": 0.61, "r2scan_rvv10_gap_without_spin_orbit_coupling_eV": 0.49, "spin_orbit_coupling_included": true, "bare_ionisation_energy_eV": 4.57, "bare_electron_affinity_eV": 3.95}, "film": {"formula": "AlAs", "space_group": "F-43m", "lattice_lengths_A": [5.667, 5.667, 5.667], "face": "(100)", "cells_in_the_ending": 2, "outer_planes_before_relaxing": "As, Al₂ at 1.4 Å, As₂ at 2.8 Å", "on_the_relaxed_bare_face": "each element's outermost atom lies at a depth of 0.0 Å for As and 1.5 Å for Al", "note": "The lattice lengths are the unstrained crystal's, and the bare levels the strained film's.", "hse06_gap_eV": 1.98, "r2scan_rvv10_gap_without_spin_orbit_coupling_eV": 1.76, "spin_orbit_coupling_included": true, "bare_ionisation_energy_eV": 6.44, "bare_electron_affinity_eV": 4.46}, "fit": "10 cells of AlAs(100) on 6 of GaSb(110), with [02-1] along [001], in 158.4 Å² and 272 atoms; the film is strained by +2.3% and −3.6% in the plane and +0.7% along its normal", "values": {"valence_offset_eV": -0.9, "conduction_offset_eV": 0.47, "work_of_separation_J_per_m2": 1.12, "shortest_distance_across_A": 2.39, "interface_dipole_eV": 0.98, "alignment": "straddling (type I), with the lower conduction edge in GaSb and the higher valence edge in GaSb"}, "standard_errors": {}, "definitions": {"valence_offset_eV": "The film's valence edge less the substrate's.", "conduction_offset_eV": "The film's conduction edge less the substrate's.", "work_of_separation_J_per_m2": "The energy to part the interface into two relaxed slabs, with the film still strained.", "shortest_distance_across_A": "The shortest distance between an atom of the substrate and one of the film.", "interface_dipole_eV": "How far joining raises the film's levels against the substrate's, from where a common vacuum level puts them."}, "search": ["the learned potential PET-MAD, with D3's dispersion, relaxed 32 placings of 2 pairs of endings, and has a work of separation of 1.09 J/m² for this one", "GaSb ends, before relaxing and in one cell of its face, in GaSb, GaSb at 2.2 Å", "AlAs(100) is made neutral by a partly filled outer plane, and ends, before relaxing and in 2 cells of its face, in As, Al₂ at 1.4 Å, As₂ at 2.8 Å"], "other_endings": ["in the same DFT with AlAs ending in Al, As₂ at 1.4 Å, Al₂ at 2.8 Å, which ranks 0.29 J/m² behind: valence offset −0.61 eV, conduction offset +0.76 eV, dipole +0.40 eV and work of separation 0.53 J/m², with a bare ionisation energy of 5.58 eV for AlAs and Al–Ga nearest across (its joined cell's furthest atom, of Al, moved 0.98 Å; less sure, for a rearranged bare slab)"], "bonding": "shortest distance across 2.39 Å (As–Ga, the film's atom first); contacts within 1.17 times their covalent radii and 0.7 Å of both atoms' shortest: As–Ga 2.5 per nm² at 2.39–2.59 Å, Al–Ga 1.3 per nm² at 2.53–2.58 Å, As–Sb 1.3 per nm² at 2.59–2.65 Å, Al–Sb 2.5 per nm² at 2.72–2.97 Å", "structure": {"cell_A": [[0.0, 12.219, 0.0], [-12.961, 0.0, 0.0], [0.0, 0.0, 57.6]], "symbols": "Ga Sb Ga Sb Ga Sb Ga Sb Ga Sb Ga Sb Ga Sb Ga Sb Ga Sb Ga Sb Ga Sb Ga Sb Ga Sb Ga Sb Ga Sb Ga Sb Ga Sb Ga Sb Ga Sb Ga Sb Ga Sb Ga Sb Ga Sb Ga Sb Ga Sb Ga Sb Ga Sb Ga Sb Ga Sb Ga Sb Ga Sb Ga Sb Ga Sb Ga Sb Ga Sb Ga Sb Ga Sb Ga Sb Ga Sb Ga Sb Ga Sb Ga Sb Ga Sb Ga Sb Ga Sb Ga Sb Ga Sb Ga Sb Ga Sb Ga Sb Ga Sb Ga Sb Ga Sb Ga Sb Ga Sb Ga Sb Ga Sb Ga Sb Ga Sb Ga Sb Ga Sb Ga Sb Ga Sb Ga Sb Ga Sb Ga Sb As Al Al As As Al Al As As Al Al As As Al Al As As Al Al As As Al Al As As Al Al As As Al Al As As Al Al As As Al Al As As Al Al As As Al Al As As Al Al As As Al Al As As Al Al As As Al Al As As Al Al As As Al Al As As Al Al As As Al Al As As Al Al As As Al Al As As Al Al As As Al Al As As Al Al As As Al Al As As Al Al As As Al Al As As Al Al As As Al Al As As Al Al As As Al Al As As Al Al As As Al Al As As Al Al As", "substrate_atoms": 132, "positions_from_the_learned_potential_A": [[-4.33, 0.46, 7.91], [-6.49, 1.74, 7.13], [-6.48, 3.03, 9.47], [-4.32, 4.57, 9.6], [-8.64, 0.01, 11.74], [-6.48, 1.55, 11.7], [-6.48, 3.05, 13.89], [-8.64, 4.58, 13.89], [-8.64, 0.0, 16.05], [-6.48, 1.53, 16.05], [-6.48, 3.05, 18.21], [-8.64, 4.58, 18.21], [-8.64, 0.0, 20.37], [-6.48, 1.53, 20.37], [-6.48, 3.05, 22.53], [-8.64, 4.58, 22.53], [-8.61, 0.1, 24.61], [-6.44, 1.56, 24.75], [-6.58, 2.92, 27.08], [-8.68, 4.58, 27.01], [-8.96, 11.92, 28.82], [-6.67, 1.14, 29.21], [-4.33, 6.57, 7.91], [-6.49, 7.85, 7.13], [-6.48, 9.14, 9.47], [-4.32, 10.68, 9.6], [-8.64, 6.12, 11.74], [-6.48, 7.66, 11.7], [-6.48, 9.16, 13.89], [-8.64, 10.69, 13.89], [-8.64, 6.11, 16.05], [-6.48, 7.64, 16.05], [-6.48, 9.16, 18.21], [-8.64, 10.69, 18.21], [-8.64, 6.11, 20.37], [-6.48, 7.64, 20.37], [-6.48, 9.16, 22.53], [-8.64, 10.69, 22.53], [-8.63, 6.05, 24.75], [-6.48, 7.61, 24.63], [-6.37, 9.1, 26.78], [-8.54, 10.64, 26.6], [-8.66, 6.02, 29.29], [-6.39, 7.32, 28.76], [-0.01, 0.46, 7.91], [-2.17, 1.74, 7.13], [-2.16, 3.03, 9.47], [-12.96, 4.57, 9.6], [-4.32, 0.01, 11.74], [-2.16, 1.55, 11.7], [-2.16, 3.05, 13.89], [-4.32, 4.58, 13.89], [-4.32, 0.0, 16.05], [-2.16, 1.53, 16.05], [-2.16, 3.05, 18.21], [-4.32, 4.58, 18.21], [-4.32, 0.0, 20.37], [-2.16, 1.53, 20.37], [-2.16, 3.05, 22.53], [-4.32, 4.58, 22.53], [-4.29, 12.18, 24.78], [-2.15, 1.56, 24.71], [-2.17, 3.15, 26.84], [-4.4, 4.52, 26.73], [-4.26, 12.19, 29.42], [-2.11, 1.77, 29.03], [-0.01, 6.57, 7.91], [-2.17, 7.85, 7.13], [-2.16, 9.14, 9.47], [-12.96, 10.68, 9.6], [-4.32, 6.12, 11.74], [-2.16, 7.66, 11.7], [-2.16, 9.16, 13.89], [-4.32, 10.69, 13.89], [-4.32, 6.11, 16.05], [-2.16, 7.64, 16.05], [-2.16, 9.16, 18.21], [-4.32, 10.69, 18.21], [-4.32, 6.11, 20.37], [-2.16, 7.64, 20.37], [-2.16, 9.16, 22.53], [-4.32, 10.69, 22.53], [-4.33, 6.1, 24.65], [-2.2, 7.67, 24.77], [-2.16, 9.16, 27.04], [-4.28, 10.75, 27.06], [-4.11, 5.86, 28.96], [-2.26, 7.72, 29.52], [-8.65, 0.46, 7.91], [-10.81, 1.74, 7.13], [-10.8, 3.03, 9.47], [-8.64, 4.57, 9.6], [-12.96, 0.01, 11.74], [-10.8, 1.55, 11.7], [-10.8, 3.05, 13.89], [0.0, 4.58, 13.89], [0.0, 0.0, 16.05], [-10.8, 1.53, 16.05], [-10.8, 3.05, 18.21], [0.0, 4.58, 18.21], [0.0, 0.0, 20.37], [-10.8, 1.53, 20.37], [-10.8, 3.05, 22.53], [0.0, 4.58, 22.53], [-0.01, 0.03, 24.65], [-10.82, 1.58, 24.74], [-10.88, 3.12, 26.97], [-0.04, 4.75, 26.86], [-0.14, 0.08, 28.87], [-10.89, 1.5, 29.09], [-8.65, 6.57, 7.91], [-10.81, 7.85, 7.13], [-10.8, 9.14, 9.47], [-8.64, 10.68, 9.6], [-12.96, 6.12, 11.74], [-10.8, 7.66, 11.7], [-10.8, 9.16, 13.89], [0.0, 10.69, 13.89], [0.0, 6.11, 16.05], [-10.8, 7.64, 16.05], [-10.8, 9.16, 18.21], [0.0, 10.69, 18.21], [0.0, 6.11, 20.37], [-10.8, 7.64, 20.37], [-10.8, 9.16, 22.53], [0.0, 10.69, 22.53], [-0.05, 6.14, 24.64], [-10.81, 7.57, 24.6], [-10.75, 9.29, 26.53], [-12.96, 10.7, 26.76], [-12.72, 6.46, 28.9], [-10.53, 7.97, 28.74], [-11.6, 0.17, 50.47], [-11.06, 1.52, 48.65], [-12.03, 10.99, 48.66], [-10.25, 9.92, 47.34], [-1.18, 11.14, 47.37], [-9.58, 11.75, 45.88], [-0.55, 0.75, 45.88], [-11.55, 0.14, 44.5], [-12.84, 8.69, 44.5], [-3.12, 11.75, 43.03], [-12.19, 10.53, 43.03], [-10.25, 9.92, 41.65], [-1.18, 11.14, 41.65], [-9.6, 11.75, 40.18], [-0.53, 0.75, 40.18], [-11.55, 0.14, 38.79], [-12.84, 8.69, 38.79], [-3.12, 11.75, 37.33], [-12.19, 10.53, 37.33], [-10.25, 9.89, 35.94], [-1.15, 11.16, 35.91], [-1.73, 9.29, 34.48], [-10.84, 8.02, 34.5], [-11.49, 0.16, 33.07], [-12.75, 8.58, 33.09], [-2.92, 11.62, 31.51], [-12.02, 10.46, 31.7], [-1.0, 10.63, 30.36], [-6.41, 2.61, 50.47], [-5.88, 3.97, 48.65], [-6.85, 1.21, 48.66], [-5.07, 0.14, 47.34], [-8.96, 1.36, 47.37], [-4.4, 1.98, 45.88], [-8.33, 3.2, 45.88], [-6.36, 2.58, 44.5], [-7.66, 11.14, 44.5], [-10.9, 1.97, 43.03], [-7.01, 0.75, 43.03], [-5.07, 0.14, 41.65], [-8.95, 1.36, 41.65], [-4.42, 1.97, 40.18], [-8.31, 3.2, 40.18], [-6.36, 2.58, 38.79], [-7.66, 11.14, 38.79], [-10.9, 1.97, 37.33], [-7.01, 0.75, 37.33], [-5.06, 0.13, 35.96], [-8.97, 1.34, 35.98], [-9.58, 11.73, 34.49], [-5.67, 10.56, 34.45], [-6.43, 2.58, 33.28], [-7.6, 11.26, 33.08], [-10.2, 1.78, 31.73], [-7.68, 1.16, 31.73], [-9.98, 10.06, 30.31], [-9.0, 7.5, 50.47], [-8.47, 8.85, 48.65], [-9.44, 6.1, 48.66], [-7.66, 5.03, 47.34], [-11.55, 6.25, 47.37], [-6.99, 6.86, 45.88], [-10.92, 8.08, 45.88], [-8.95, 7.47, 44.5], [-10.25, 3.81, 44.5], [-0.53, 6.86, 43.03], [-9.6, 5.64, 43.03], [-7.66, 5.03, 41.65], [-11.55, 6.25, 41.65], [-7.01, 6.86, 40.18], [-10.9, 8.08, 40.18], [-8.95, 7.47, 38.79], [-10.25, 3.81, 38.79], [-0.53, 6.86, 37.33], [-9.6, 5.64, 37.33], [-7.64, 5.09, 35.98], [-11.56, 6.19, 35.92], [-12.27, 4.38, 34.38], [-8.35, 3.24, 34.62], [-8.97, 7.41, 33.0], [-10.21, 3.79, 33.13], [-0.45, 6.67, 31.71], [-9.8, 5.57, 31.5], [-12.03, 4.99, 30.64], [-3.82, 9.94, 50.47], [-3.28, 11.3, 48.65], [-4.26, 8.55, 48.66], [-2.48, 7.48, 47.34], [-6.36, 8.69, 47.37], [-1.8, 9.31, 45.88], [-5.74, 10.53, 45.88], [-3.77, 9.92, 44.5], [-5.07, 6.25, 44.5], [-8.31, 9.3, 43.03], [-4.42, 8.08, 43.03], [-2.47, 7.47, 41.65], [-6.36, 8.69, 41.65], [-1.83, 9.3, 40.18], [-5.71, 10.53, 40.18], [-3.77, 9.92, 38.79], [-5.07, 6.25, 38.79], [-8.31, 9.3, 37.33], [-4.42, 8.08, 37.33], [-2.46, 7.49, 35.96], [-6.37, 8.74, 35.92], [-7.07, 6.91, 34.47], [-3.19, 5.66, 34.55], [-3.65, 9.96, 33.13], [-5.04, 6.48, 33.14], [-8.13, 9.32, 31.73], [-4.32, 8.27, 31.57], [-6.11, 9.32, 30.36], [-1.23, 5.05, 50.47], [-0.69, 6.41, 48.65], [-1.66, 3.66, 48.66], [-12.85, 2.59, 47.34], [-3.77, 3.8, 47.37], [-12.17, 4.42, 45.88], [-3.15, 5.64, 45.88], [-1.18, 5.03, 44.5], [-2.47, 1.36, 44.5], [-5.71, 4.42, 43.03], [-1.83, 3.2, 43.03], [-12.84, 2.58, 41.65], [-3.77, 3.81, 41.65], [-12.19, 4.42, 40.18], [-3.12, 5.64, 40.18], [-1.18, 5.03, 38.79], [-2.47, 1.36, 38.79], [-5.71, 4.42, 37.33], [-1.83, 3.2, 37.33], [-12.85, 2.58, 35.92], [-3.79, 3.78, 35.95], [-4.39, 1.91, 34.49], [-0.53, 0.78, 34.4], [-1.42, 4.92, 33.06], [-2.51, 1.34, 32.98], [-5.49, 4.41, 32.11], [-2.28, 3.22, 31.4], [-4.4, 3.77, 30.18]], "relaxed_positions_A": [[-4.33, 0.46, 7.91], [-6.49, 1.74, 7.13], [-6.48, 3.03, 9.47], [-4.32, 4.57, 9.6], [-8.64, 0.01, 11.74], [-6.48, 1.55, 11.7], [-6.48, 3.05, 13.89], [-8.64, 4.58, 13.89], [-8.64, 0.0, 16.05], [-6.48, 1.53, 16.05], [-6.48, 3.05, 18.21], [-8.64, 4.58, 18.21], [-8.64, 0.0, 20.37], [-6.48, 1.53, 20.37], [-6.48, 3.05, 22.53], [-8.64, 4.58, 22.53], [-8.62, 0.11, 24.61], [-6.44, 1.57, 24.75], [-6.59, 2.94, 27.07], [-8.69, 4.59, 27.02], [-8.99, 11.94, 28.82], [-6.68, 1.19, 29.21], [-4.33, 6.57, 7.91], [-6.49, 7.85, 7.13], [-6.48, 9.14, 9.47], [-4.32, 10.68, 9.6], [-8.64, 6.12, 11.74], [-6.48, 7.66, 11.7], [-6.48, 9.16, 13.89], [-8.64, 10.69, 13.89], [-8.64, 6.11, 16.05], [-6.48, 7.64, 16.05], [-6.48, 9.16, 18.21], [-8.64, 10.69, 18.21], [-8.64, 6.11, 20.37], [-6.48, 7.64, 20.37], [-6.48, 9.16, 22.53], [-8.64, 10.69, 22.53], [-8.62, 6.04, 24.75], [-6.49, 7.61, 24.62], [-6.37, 9.12, 26.77], [-8.54, 10.65, 26.61], [-8.61, 5.99, 29.32], [-6.38, 7.37, 28.76], [-0.01, 0.46, 7.91], [-2.17, 1.74, 7.13], [-2.16, 3.03, 9.47], [-12.96, 4.57, 9.6], [-4.32, 0.01, 11.74], [-2.16, 1.55, 11.7], [-2.16, 3.05, 13.89], [-4.32, 4.58, 13.89], [-4.32, 0.0, 16.05], [-2.16, 1.53, 16.05], [-2.16, 3.05, 18.21], [-4.32, 4.58, 18.21], [-4.32, 0.0, 20.37], [-2.16, 1.53, 20.37], [-2.16, 3.05, 22.53], [-4.32, 4.58, 22.53], [-4.29, 12.19, 24.77], [-2.15, 1.55, 24.71], [-2.18, 3.15, 26.83], [-4.41, 4.52, 26.72], [-4.34, 12.11, 29.41], [-2.12, 1.8, 29.06], [-0.01, 6.57, 7.91], [-2.17, 7.85, 7.13], [-2.16, 9.14, 9.47], [-12.96, 10.68, 9.6], [-4.32, 6.12, 11.74], [-2.16, 7.66, 11.7], [-2.16, 9.16, 13.89], [-4.32, 10.69, 13.89], [-4.32, 6.11, 16.05], [-2.16, 7.64, 16.05], [-2.16, 9.16, 18.21], [-4.32, 10.69, 18.21], [-4.32, 6.11, 20.37], [-2.16, 7.64, 20.37], [-2.16, 9.16, 22.53], [-4.32, 10.69, 22.53], [-4.34, 6.11, 24.64], [-2.2, 7.67, 24.77], [-2.16, 9.14, 27.04], [-4.26, 10.74, 27.05], [-4.08, 5.92, 28.91], [-2.22, 7.8, 29.57], [-8.65, 0.46, 7.91], [-10.81, 1.74, 7.13], [-10.8, 3.03, 9.47], [-8.64, 4.57, 9.6], [-12.96, 0.01, 11.74], [-10.8, 1.55, 11.7], [-10.8, 3.05, 13.89], [0.0, 4.58, 13.89], [0.0, 0.0, 16.05], [-10.8, 1.53, 16.05], [-10.8, 3.05, 18.21], [0.0, 4.58, 18.21], [0.0, 0.0, 20.37], [-10.8, 1.53, 20.37], [-10.8, 3.05, 22.53], [0.0, 4.58, 22.53], [-0.01, 0.02, 24.64], [-10.82, 1.58, 24.76], [-10.9, 3.12, 26.98], [-0.05, 4.76, 26.85], [-0.18, 0.03, 28.83], [-10.93, 1.51, 29.12], [-8.65, 6.57, 7.91], [-10.81, 7.85, 7.13], [-10.8, 9.14, 9.47], [-8.64, 10.68, 9.6], [-12.96, 6.12, 11.74], [-10.8, 7.66, 11.7], [-10.8, 9.16, 13.89], [0.0, 10.69, 13.89], [0.0, 6.11, 16.05], [-10.8, 7.64, 16.05], [-10.8, 9.16, 18.21], [0.0, 10.69, 18.21], [0.0, 6.11, 20.37], [-10.8, 7.64, 20.37], [-10.8, 9.16, 22.53], [0.0, 10.69, 22.53], [-0.05, 6.14, 24.63], [-10.8, 7.55, 24.58], [-10.72, 9.26, 26.53], [-12.94, 10.67, 26.74], [-12.68, 6.45, 28.91], [-10.48, 7.96, 28.76], [-11.6, 0.16, 50.49], [-11.06, 1.51, 48.68], [-12.03, 10.98, 48.68], [-10.25, 9.91, 47.36], [-1.18, 11.13, 47.39], [-9.58, 11.74, 45.9], [-0.55, 0.74, 45.91], [-11.55, 0.13, 44.52], [-12.84, 8.68, 44.52], [-3.12, 11.74, 43.06], [-12.19, 10.52, 43.06], [-10.25, 9.91, 41.67], [-1.18, 11.13, 41.67], [-9.6, 11.74, 40.2], [-0.53, 0.74, 40.2], [-11.55, 0.13, 38.81], [-12.84, 8.68, 38.81], [-3.12, 11.74, 37.35], [-12.19, 10.52, 37.35], [-10.25, 9.88, 35.96], [-1.15, 11.16, 35.94], [-1.72, 9.28, 34.5], [-10.83, 8.0, 34.52], [-11.51, 0.15, 33.08], [-12.74, 8.56, 33.11], [-2.96, 11.62, 31.53], [-12.03, 10.43, 31.71], [-1.04, 10.62, 30.38], [-6.41, 2.6, 50.49], [-5.88, 3.96, 48.68], [-6.85, 1.21, 48.68], [-5.07, 0.14, 47.36], [-8.96, 1.35, 47.39], [-4.39, 1.97, 45.9], [-8.33, 3.19, 45.91], [-6.36, 2.58, 44.52], [-7.66, 11.13, 44.52], [-10.9, 1.96, 43.06], [-7.01, 0.74, 43.06], [-5.07, 0.13, 41.67], [-8.95, 1.35, 41.67], [-4.42, 1.96, 40.2], [-8.31, 3.19, 40.2], [-6.36, 2.58, 38.81], [-7.66, 11.13, 38.81], [-10.9, 1.96, 37.35], [-7.01, 0.74, 37.35], [-5.06, 0.13, 35.98], [-8.97, 1.33, 36.01], [-9.59, 11.73, 34.5], [-5.68, 10.55, 34.47], [-6.44, 2.56, 33.29], [-7.61, 11.26, 33.11], [-10.21, 1.77, 31.75], [-7.69, 1.13, 31.74], [-9.99, 10.07, 30.31], [-9.0, 7.49, 50.49], [-8.47, 8.85, 48.68], [-9.44, 6.09, 48.68], [-7.66, 5.02, 47.36], [-11.55, 6.24, 47.39], [-6.99, 6.85, 45.9], [-10.92, 8.07, 45.91], [-8.95, 7.46, 44.52], [-10.25, 3.8, 44.52], [-0.53, 6.85, 43.06], [-9.6, 5.63, 43.06], [-7.66, 5.02, 41.67], [-11.55, 6.24, 41.67], [-7.01, 6.85, 40.2], [-10.9, 8.07, 40.2], [-8.95, 7.46, 38.81], [-10.25, 3.8, 38.81], [-0.53, 6.85, 37.35], [-9.6, 5.63, 37.35], [-7.64, 5.09, 36.0], [-11.56, 6.17, 35.95], [-12.27, 4.38, 34.4], [-8.35, 3.23, 34.64], [-8.96, 7.41, 33.02], [-10.21, 3.78, 33.15], [-0.38, 6.64, 31.72], [-9.76, 5.57, 31.53], [-11.98, 4.96, 30.65], [-3.82, 9.93, 50.49], [-3.28, 11.29, 48.68], [-4.26, 8.54, 48.68], [-2.48, 7.47, 47.36], [-6.36, 8.68, 47.39], [-1.8, 9.3, 45.9], [-5.74, 10.52, 45.91], [-3.77, 9.91, 44.52], [-5.07, 6.24, 44.52], [-8.31, 9.3, 43.06], [-4.42, 8.07, 43.06], [-2.47, 7.46, 41.67], [-6.36, 8.68, 41.67], [-1.83, 9.3, 40.2], [-5.71, 10.52, 40.2], [-3.77, 9.91, 38.81], [-5.07, 6.24, 38.81], [-8.31, 9.3, 37.35], [-4.42, 8.07, 37.35], [-2.46, 7.48, 35.97], [-6.36, 8.72, 35.95], [-7.06, 6.91, 34.49], [-3.18, 5.64, 34.55], [-3.65, 9.95, 33.17], [-5.05, 6.45, 33.13], [-8.14, 9.33, 31.73], [-4.33, 8.26, 31.6], [-6.09, 9.37, 30.38], [-1.23, 5.04, 50.49], [-0.69, 6.4, 48.68], [-1.66, 3.65, 48.68], [-12.84, 2.58, 47.36], [-3.77, 3.8, 47.39], [-12.17, 4.41, 45.9], [-3.14, 5.63, 45.91], [-1.18, 5.02, 44.52], [-2.47, 1.35, 44.52], [-5.71, 4.41, 43.06], [-1.83, 3.19, 43.06], [-12.84, 2.58, 41.67], [-3.77, 3.8, 41.67], [-12.19, 4.41, 40.2], [-3.12, 5.63, 40.2], [-1.18, 5.02, 38.81], [-2.47, 1.35, 38.81], [-5.71, 4.41, 37.35], [-1.83, 3.19, 37.35], [-12.86, 2.57, 35.94], [-3.79, 3.78, 35.97], [-4.39, 1.92, 34.5], [-0.54, 0.77, 34.41], [-1.4, 4.92, 33.07], [-2.52, 1.34, 32.98], [-5.59, 4.4, 32.07], [-2.25, 3.23, 31.42], [-4.33, 3.85, 30.19]], "largest_force_eV_per_A": 0.052}, "notes_on_the_results": {"warnings": ["The slab of AlAs carries a field, by which its levels are put 0.26 eV higher at the interface than in its middle. The values are less sure for that.", "Alone, the slab of AlAs has states deep in its gap, as a face that isn't fully reconstructed does. Its bare levels, the dipole and the work may therefore be far from a real surface's, and so may the line-up where the crystals hardly bond.", "The joined cell has rearranged, moving an atom of As in AlAs by 3.7 Å, and another search could end elsewhere.", "Alone, the slab of AlAs has rearranged, moving an atom of As by 4.6 Å. Its bare levels are that slab's, and the work is measured against it."]}, "run_times": ["structure search with the learned potential PET-MAD and D3 (272 atoms): 1,145 s on 16 vCPUs (AMD EPYC).", "r²SCAN+rVV10 potentials and edges of a bulk crystal in our DFT code, 2 runs (2 atoms): 4 s each on 16 vCPUs (AMD EPYC).", "HSE06 band edges of a bulk crystal in our DFT code, 2 runs (2 atoms): 6 to 8 s each on 16 vCPUs (AMD EPYC).", "r²SCAN+rVV10 relaxation of a slab in our DFT code, 5 runs (132 to 272 atoms): 158 to 2,350 s each on 16 vCPUs (AMD EPYC, Intel Xeon).", "r²SCAN+rVV10 single point of a slab in our DFT code, 5 runs (132 to 272 atoms): 150 to 1,318 s each on 16 vCPUs (AMD EPYC, Intel Xeon)."]}